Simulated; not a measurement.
{"series": "Pairs of a vacancy of O with a defect on a site of Zr in monoclinic ZrO2, at the charge 0", "what_changes": "the partner", "about": "These values are gathered from the members' own records, and the series may have further members that aren't given here. A pair of members is compared in the methods that have both. The methods disagree on it if two put it in opposite orders, each by more than any stated margin, and it's otherwise too close to tell if one is within that margin. Signs are counted likewise. A percentage is null where the mean size is within the margin. Agreement between methods doesn't show that they're right.", "quantities": [{"quantity": "the relaxation volume, in Å³", "methods_and_checks": ["Plane-wave PAW DFT, from supercells' stresses, with each method on its own lattice. Against measurements, and as a share of their mean size, HSE06 missed the volumes of 12 dopants in Si, Ge, GaAs and diamond by 20% on average, the pressure shifts of 16 levels in Si, Ge, GaAs and InP by 19%, and the traceless dipoles of 6 defects in Si and diamond by 26%, with every clear sign right. Most of those levels' shifts are largely the band's own. No other host was checked, and so no oxide or nitride."], "members": [{"member": "Al on a site of Zr", "HSE06": -3.3, "DD-r²SCAN": -2.4, "r²SCAN": -2.2}, {"member": "Ca on a site of Zr", "HSE06": 4.7, "DD-r²SCAN": 5.4, "r²SCAN": 5.2}, {"member": "Ge on a site of Zr", "HSE06": 2.9, "DD-r²SCAN": 3.1, "r²SCAN": 3.0}, {"member": "La on a site of Zr", "HSE06": 7.8, "DD-r²SCAN": 7.6, "r²SCAN": 7.6}, {"member": "Mg on a site of Zr", "HSE06": -2.0, "DD-r²SCAN": -1.0, "r²SCAN": -1.0}, {"member": "Nb on a site of Zr", "HSE06": -3.2, "DD-r²SCAN": -3.2, "r²SCAN": -3.5}, {"member": "Sc on a site of Zr", "HSE06": -1.8, "DD-r²SCAN": -1.2, "r²SCAN": -1.3}, {"member": "Si on a site of Zr", "HSE06": 2.4, "DD-r²SCAN": 3.8, "r²SCAN": 3.5}, {"member": "Sr on a site of Zr", "HSE06": 8.2, "DD-r²SCAN": 7.9, "r²SCAN": 8.0}, {"member": "Ta on a site of Zr", "HSE06": -4.4, "DD-r²SCAN": -4.6, "r²SCAN": -5.0}, {"member": "Ti on a site of Zr", "HSE06": -4.1, "DD-r²SCAN": -4.0, "r²SCAN": -4.0}, {"member": "Y on a site of Zr", "HSE06": 3.8, "DD-r²SCAN": 4.6, "r²SCAN": 4.5}], "agreement": {"margin": 0.7, "all methods": {"on_each_member's_sign": {"agree": 12, "disagree": 0}, "on_each_pair's_order": {"agree": 59, "disagree": 0, "too_close_to_tell": 7}}, "DD-r²SCAN against HSE06": {"on_each_member's_sign": {"agree": 12, "disagree": 0}, "on_each_pair's_order": {"agree": 61, "disagree": 0, "too_close_to_tell": 5}, "mean_difference": 0.417, "mean_absolute_difference_as_percent_of_the_mean_size": 13.2, "mean_absolute_difference_in_changes_between_members_as_percent_of_their_mean_size": 12.2}, "r²SCAN against HSE06": {"on_each_member's_sign": {"agree": 12, "disagree": 0}, "on_each_pair's_order": {"agree": 59, "disagree": 0, "too_close_to_tell": 7}, "mean_difference": 0.317, "mean_absolute_difference_as_percent_of_the_mean_size": 13.2, "mean_absolute_difference_in_changes_between_members_as_percent_of_their_mean_size": 12.9}}}]}